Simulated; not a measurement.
{"property": "local vibrational modes of a defect", "host": "α-quartz SiO₂", "formula": "SiO2", "defect": "Ga on a site of Si paired with S on a site of O", "symbol": "Ga_Si–S_O", "charge": "+2", "space_group_of_the_host": "P3_221", "series": ["Local modes of S on a site of O paired with another defect, in α-quartz SiO₂", "Local modes of Ga_Si–S_O in α-quartz SiO₂, by charge", "Local modes of Ga_Si–S_O(+2) across hosts"], "method": "Every value is calculated by DFT, and not measured, in the plane-wave PAW program VASP 6.6.1, and is in the meta-GGA r²SCAN unless it's under another method's name. The cell has 72 sites, on the lattice of r²SCAN in our DFT code, with one mean-value k-point, a cutoff of 500 eV and the PAW files Ga_d_GW, O_GW_new, S_GW and Si. Its charge has a uniform background, and its forces no correction for that. Each run began with a rough one in PBEsol, from neutral atoms, whose mismatch in charge can set off a BRMIX warning there. The form and spin that it starts from were the lowest at this charge in HSE06, in a search of many sites, shapes and spins in our DFT code, on an earlier build, in which this charge is stable for some Fermi levels. That leaves out states whose carrier spreads into the host's bands. Such a search misses a lower form in about 4% of cases. r²SCAN relaxed that start, and moved the light atom (S#1) by ±0.02 Å along three axes. The other force constants began as the perfect supercell's in r²SCAN, with guessed springs for new bonds. Those that a local mode needs were then calculated, by further moves along it, until at least 95% of it lay along calculated moves. That analysis is by our own code. To compare methods, the screened hybrid HSE06 and the GGAs PBEsol and RPBE were each set to relax the defect in that cell, and to move it there along the highest of those modes, up to three (only the highest of a degenerate set), allowing for a small change in their shape. All keep that one lattice. Each method's own would change its values. There is no dispersion term, spin–orbit coupling, temperature or zero-point expansion of the lattice.", "lab_check": "For modes of heavier atoms, r²SCAN passed a check against 45 measured lines in semiconductors, with none in an oxide. It found no mode for one. Its harmonic values of the rest were 2.0% off on average and 9% at worst, and its changes between defects in one host were 8% off, with the right sign in 269 of the 270 that were over 3%. HSE06 was about 2% off, and PBEsol and RPBE 3 to 4% too low. Over both H and heavier atoms, 45 isotope shifts were 4.6% off. Most of the measured lines were read in abstracts, reviews and tables, and no mode in a gap of the host's bands was among them.", "known_error": "In 95 defects in oxides, nitrides and other crystals with wide gaps, a cell of about twice this size changed local modes by 0.5% on average and 2.6% at most, but for one that relaxed otherwise. A 2×2×2 k-mesh changed those of about 120 defects by 0.2% on average and 3% at most. Harder PAW files at 950 eV changed 115 defects' modes by 0.5% on average and 7% at most. Moving every atom changed three defects' by at most 0.2%. A mode near a band's edge can count as local in one cell and not in another, and one can be missed if it's weakly localised, above all in a gap, or if it lies mostly on a displaced neighbour. Under 1,000 cm⁻¹ HSE06's values, which come from its forces, are now and then rough. ", "definitions": "A local mode here lies outside the perfect crystal's phonon bands (over 1% above their top, or in a gap and 2.5% clear of them), and has at least 30% of its kinetic energy on the light atoms and their neighbours. The defect's other atoms may have modes of their own, which are given apart, and only where they were calculated and lie over 2% above the bands. The point group is that of the atoms within about 3 Å of the defect, to 0.05 Å. Modes that it makes degenerate are given as one, at their mean, since the cell's shape and its k-points can split them, and can lower the point group too. Wavenumbers are harmonic unless they're called anharmonic, and are for each element's commonest isotope. Whether a mode shows in infrared absorption or Raman scattering isn't calculated. A light atom's force constants and own wavenumbers are with every other atom held, along its three principal axes, and aren't lines of a spectrum. Its quartiles are those of the wavenumbers among which its kinetic energy along that axis is shared once all atoms move. Inside the host's bands these are rough, since they rest mostly on the perfect crystal's force constants, and are no sharp lines. A small v is a vacancy.", "structure_in_r²SCAN": {"shape": "One S lies between the sites, with 1 O at 1.60 Å and 1 Si at 2.35 Å. One Ga lies between the sites, with 4 O at 1.76 to 2.05 Å. A 4-fold site of Si is empty, 1.54 Å from the S and 2.13 Å from the Ga. A 2-fold site of O is empty, 1.04 Å from the S and 3.34 Å from the Ga. The two empty sites are 1.62 Å apart. Those two atoms are 3.56 Å apart.", "point_group": "C1", "atoms_Å": {"S#1": "0.000 0.000 0.000", "O#2": "0.177 -0.004 -1.588", "Si#3": "-1.943 0.909 0.959", "Ga#4": "1.588 3.120 -0.672"}, "largest_force_left_eV/Å": 0.009}, "electrons_in_r²SCAN": {"net_spin_μB": 1, "moments_in_the_atoms'_spheres_μB": {"S#1": 0.48, "O#2": 0.15}, "least_gap_within_one_spin_at_the_k_point_eV": 2.22, "energies_of_other_net_spins_above_it_unrelaxed_eV": {"3 μB": 3.87}}, "top_of_the_host's_phonon_bands_in_r²SCAN": "1226 cm⁻¹, from the force constants of a perfect cell of 144 sites. Those lack the long-range field of the longest longitudinal optical waves, which may lie higher, or in a gap. Without that field a gap among the optical bands can also close, and a mode in it then isn't listed.", "local_modes": [{"r²SCAN_wavenumber_cm⁻¹": 893, "degeneracy": 1, "lies": "in the gap between the host's phonon bands, from 861 to 1062 cm⁻¹, but so near them that the longest longitudinal optical waves, which the cell lacks, may reach it", "motion": "It mainly stretches O#2–S#1.", "shares_of_its_kinetic_energy": {"O#2": 0.66, "S#1": 0.25}, "moves_for_a_longest_of_1": {"S#1": "-0.08 0.01 0.43", "O#2": "0.26 -0.16 -0.95", "Si#3": "0.04 -0.04 -0.01"}, "changes_of_bonds_with_those_moves": {"S#1–O#2": 1.41, "S#1–Si#3": -0.3}, "direction_of_S#1's_move": "11° from the c axis", "isotopes_in_r²SCAN": [{"change": "³⁴S in place of ³²S at S#1", "wavenumber_cm⁻¹": 886, "shift_cm⁻¹": -6.6}, {"change": "¹⁸O in place of ¹⁶O at O#2", "no_value": "It then mixes with other modes, or no longer counts as local."}], "by_method_cm⁻¹": {"r²SCAN": 893, "HSE06": 937, "PBEsol": 866, "RPBE": 841}, "methods'_range_as_%_of_their_mean": 10.8}], "light_atoms_in_r²SCAN": [{"atom": "S#1", "neighbours_Å": {"O#2": 1.598, "Si#3": 2.349}, "angle_between_them_°": 120, "principal_axes": [{"axis": "-0.20 0.03 0.98", "force_constant_eV/Å²": 34.1, "own_wavenumber_cm⁻¹": 539, "quartiles_cm⁻¹": [190, 290, 890]}, {"axis": "0.86 -0.47 0.19", "force_constant_eV/Å²": 11.5, "own_wavenumber_cm⁻¹": 313, "quartiles_cm⁻¹": [210, 300, 350]}, {"axis": "0.46 0.88 0.06", "force_constant_eV/Å²": 2.89, "own_wavenumber_cm⁻¹": 157, "quartiles_cm⁻¹": [140, 150, 160]}]}], "bonds_by_method_Å": {"S#1–O#2": {"r²SCAN": 1.598, "HSE06": 1.583, "PBEsol": 1.608, "RPBE": 1.62}}, "host_crystal": {"primitive_cell_Å": ["4.9192 0.0000 0.0000", "-2.4596 4.2602 0.0000", "0.0000 0.0000 5.4160"], "supercell_matrices": {"72 sites": [[-1, -2, -1], [1, 2, -1], [2, 0, -1]]}}, "run_times": ["r²SCAN relaxation, force constants and local modes, in VASP, in the small cell (72 atoms): 3,439 s on 16 vCPUs (Intel Xeon).", "HSE06 relaxation and displacements, in VASP, in the small cell (72 atoms): 3,519 s on 32 vCPUs (AMD EPYC).", "PBEsol relaxation and displacements, in VASP, in the small cell (72 atoms): 519 s on 16 vCPUs (Intel Xeon).", "RPBE relaxation and displacements, in VASP, in the small cell (72 atoms): 895 s on 16 vCPUs (Intel Xeon).", "r²SCAN single point at another spin, in VASP, in the small cell (72 atoms): 186 s on 16 vCPUs (AMD EPYC)."]}